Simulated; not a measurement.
{"material": "Cmcm ZrSi₂(001) on P-3m1 BaMg₂As₂(10-11)", "family": "metals on semiconductors and insulators", "design": {"substrate": "BaMg2As2", "film": "ZrSi2", "fit": 1}, "method": "One abrupt interface between two stoichiometric slabs in vacuum, at 0 K, with the film strained to the substrate. Indices are on the axes of each space group's standard setting. Each crystal was relaxed beforehand in r²SCAN+rVV10 in VASP. The learned potential PET-MAD ranked its faces and endings, and with D3 chose the arrangement, and but for magnetic metals and some other magnets set the film's thinning and inner displacements and each slab's far face, which DFT holds as they are. r²SCAN+rVV10 in our DFT code (PAW, 480 eV, dipole correction) relaxed up to 6 Å on each side of the interface, and the same atoms of each slab alone, for up to three pairs of endings. The values are those of the pair with the highest work of separation less the cost of its two cuts, which is the potential's less what the bare slabs gain in DFT. Band edges are those of the unstrained bulk crystals in HSE06, plus any spin–orbit shift from r²SCAN in VASP, lined up by the atoms' potentials in each slab's middle, and followed to the interface along any field there.", "check_against_measurements": {"summary": "The barriers were compared with published measurements on 249 pairs, whatever face was measured and with a pair's two barriers related by its measured gap, and were 0.45 eV off for electrons and 0.53 for holes (root mean square), with the largest misses on wide gaps. Their differences between two substrates under one metal beat predicting none, though for electrons only narrowly without the gaps of over 5 eV, but those between two metals on one substrate didn't: they were 0.44 eV off against 0.38, though 70% of those measured at 0.2 eV or more had the right sign. The works were compared with those of 62 pairs, mostly from liquid drops on ceramics or glass and then raised by 28% (the median by which the solid metals' calculated surface energies exceed their liquids' measured surface tensions), and were 0.76 J/m² too high on average, most of all on nitrides, SiC and diamond, and their differences were worse than predicting none (1.04 against 0.54 J/m²). The dipole is unchecked. Where two metals' barriers were calculated to differ by 0.65 eV or more, the measured difference was typically a third of that, so a ranking of metals is the calculation's, and may not hold in real contacts. The 25 electron barriers that were calculated at 0.6 eV or less, with 1.5 eV or more for holes, were 0.5 eV too low on average. About a fifth of the library was added after this comparison: most of its magnets, ordered alloys and semimetals, every crystal of over 24 atoms, and those with Pr, Nd or a noble gas. Eleven electron barriers with those metals, seven of them Cr's, were then 0.77 eV off, or 0.43 without Cr on BN, which was 2.2 eV too low. Three more were stopped unfinished.", "properties": {"electron barrier": {"bar": "missed, with an error in a change of substrate of 0.63 eV, against a bar of 0.40 and 1.31 for predicting no change", "least_change_taken_as_resolved": "0.65 eV"}, "hole barrier": {"bar": "missed, with an error in a change of substrate of 0.80 eV, against a bar of 0.40 and 1.71 for predicting no change", "least_change_taken_as_resolved": "0.8 eV"}}, "failed": {"a barrier's change between two metals on one substrate": "an error of 0.44 eV, against a bar of 0.40 and 0.38 for predicting no change", "work of separation": "an error in a change of 1.04 J/m², against a bar of 0.45 and 0.54 for predicting no change"}}, "known_limit": "Against measurements of liquid metals on crystals with a gap, this method's works of separation did worse than predicting no change. They are those of ideal, clean faces, and can be many times the measured ones, above all on diamond, SiC and nitrides.", "warnings": ["Nothing tests how far the two crystals would react in time, or whether this interface could be grown. Other faces, endings or oxygen contents can give very different values."], "substrate": {"formula": "BaMg2As2", "space_group": "P-3m1", "lattice_lengths_A": [4.468, 4.468, 7.729], "face": "(10-11)", "cells_in_the_ending": 1, "outer_planes_before_relaxing": "Mg, BaAs at 0.9 Å, As at 1.2 Å, Mg at 2.0 Å", "on_the_relaxed_bare_face": "each element's outermost atom lies at a depth of 0.0 Å for Mg, 0.4 Å for As and 0.5 Å for Ba", "hse06_gap_eV": 1.57, "r2scan_rvv10_gap_without_spin_orbit_coupling_eV": 1.4, "spin_orbit_coupling_included": true, "bare_ionisation_energy_eV": 3.91, "bare_electron_affinity_eV": 2.34}, "film": {"formula": "ZrSi2", "space_group": "Cmcm", "lattice_lengths_A": [3.682, 14.811, 3.664], "face": "(001)", "cells_in_the_ending": 1, "outer_planes_before_relaxing": "ZrSi₂, ZrSi₂ at 1.8 Å", "on_the_relaxed_bare_face": "each element's outermost atom lies at a depth of 0.0 Å for Si and 0.1 Å for Zr", "note": "The lattice lengths are the unstrained crystal's, and the bare levels the strained film's.", "bare_work_function_eV": 4.28}, "fit": "3 cells of ZrSi₂(001) on 2 of BaMg₂As₂(10-11), with [310] along [2-1-1-3], in 77.2 Å² and 133 atoms; the film is strained by −1.0% and −4.6% in the plane and +1.6% along its normal", "values": {"electron_barrier_eV": 0.94, "hole_barrier_eV": 0.63, "work_of_separation_J_per_m2": 0.98, "shortest_distance_across_A": 2.64, "interface_dipole_eV": 1.0}, "standard_errors": {}, "definitions": {"electron_barrier_eV": "The substrate's conduction edge less the Fermi level.", "hole_barrier_eV": "The Fermi level less the substrate's valence edge.", "work_of_separation_J_per_m2": "The energy to part the interface into two relaxed slabs, with the film still strained.", "shortest_distance_across_A": "The shortest distance between an atom of the substrate and one of the film.", "interface_dipole_eV": "How far joining raises the film's levels against the substrate's, from where a common vacuum level puts them."}, "search": ["the learned potential PET-MAD, with D3's dispersion, relaxed 32 placings, and has a work of separation of 1.19 J/m² for this one", "BaMg₂As₂ ends, before relaxing and in one cell of its face, in Mg, BaAs at 0.9 Å, As at 1.2 Å, Mg at 2.0 Å", "ZrSi₂ ends, before relaxing and in one cell of its face, in ZrSi₂, ZrSi₂ at 1.8 Å"], "other_endings": [], "bonding": "shortest distance across 2.64 Å (Si–Mg, the film's atom first); contacts within 1.17 times their covalent radii and 0.7 Å of both atoms' shortest: Si–Mg 3.9 per nm² at 2.64–2.88 Å, Zr–As 2.6 per nm² at 2.75–2.91 Å, Zr–Mg 2.6 per nm² at 3.21–3.26 Å, Si–Ba 2.6 per nm² at 3.24–3.39 Å, Zr–Ba 1.3 per nm² at 3.27 Å", "structure": {"cell_A": [[2.234, 8.643, 0.0], [-8.936, 0.0, 0.0], [0.0, 0.0, 50.4]], "symbols": "Mg As Ba As Mg Mg As Ba As Mg Mg As Ba As Mg Mg As Ba As Mg Mg As Ba As Mg Mg As Ba As Mg Mg As Ba As Mg Mg As Ba As Mg Mg As Ba As Mg Mg As Ba As Mg Mg As Ba As Mg Mg As Ba As Mg Mg As Ba As Mg Mg As Ba As Mg Zr Si Si Zr Si Si Zr Si Si Zr Si Si Zr Si Si Zr Si Si Zr Si Si Zr Si Si Zr Si Si Zr Si Si Zr Si Si Zr Si Si Zr Si Si Zr Si Si Zr Si Si Zr Si Si Zr Si Si Zr Si Si Zr Si Si Zr Si Si Zr Si Si", "substrate_atoms": 70, "positions_from_the_learned_potential_A": [[-4.47, 3.12, 7.4], [-2.23, 4.41, 7.79], [-4.47, 6.92, 7.92], [-4.47, 0.69, 8.26], [-2.24, 1.92, 9.11], [-2.23, 4.85, 10.46], [-4.47, 6.15, 11.22], [-2.24, 8.62, 11.49], [-2.24, 2.46, 11.72], [-4.47, 3.74, 12.47], [-4.47, 6.6, 13.93], [-2.23, 7.89, 14.73], [-2.23, 1.71, 14.93], [-4.47, 4.18, 15.14], [-2.23, 5.48, 15.93], [-2.23, 8.33, 17.39], [-2.23, 0.98, 18.19], [-4.47, 3.45, 18.39], [-2.23, 5.92, 18.6], [-4.47, 7.21, 19.39], [-2.23, 1.42, 20.85], [-4.47, 2.71, 21.65], [-2.23, 5.18, 21.85], [-4.47, 7.65, 22.06], [-4.47, 0.3, 22.85], [-4.47, 3.15, 24.31], [-2.23, 4.45, 25.07], [-4.48, 6.93, 25.26], [-4.46, 0.73, 25.53], [-2.24, 2.03, 26.3], [-2.29, 4.93, 27.69], [-4.45, 6.32, 28.39], [-4.43, 0.03, 28.79], [-2.35, 2.54, 28.92], [-4.35, 4.25, 29.87], [-0.0, 3.12, 7.4], [-6.7, 4.41, 7.79], [-0.0, 6.92, 7.92], [-0.0, 0.69, 8.26], [-6.7, 1.92, 9.11], [-6.7, 4.85, 10.46], [-0.0, 6.15, 11.22], [-6.7, 8.62, 11.49], [-6.7, 2.46, 11.72], [0.0, 3.74, 12.47], [-0.0, 6.6, 13.93], [-6.7, 7.89, 14.73], [-6.7, 1.71, 14.93], [-0.0, 4.18, 15.14], [-6.7, 5.48, 15.93], [-6.7, 8.33, 17.39], [-6.7, 0.98, 18.19], [0.0, 3.45, 18.39], [-6.7, 5.92, 18.6], [0.0, 7.21, 19.39], [-6.7, 1.42, 20.85], [0.0, 2.71, 21.65], [-6.7, 5.18, 21.85], [-0.0, 7.65, 22.06], [0.0, 0.3, 22.85], [-0.0, 3.15, 24.31], [-6.71, 4.43, 25.08], [0.01, 6.91, 25.36], [-0.01, 0.74, 25.57], [-6.7, 2.0, 26.26], [-6.61, 4.95, 27.7], [0.02, 6.06, 28.67], [-6.67, 8.56, 29.04], [-6.57, 2.54, 28.86], [-0.01, 3.52, 29.28], [0.07, 5.62, 42.86], [-3.9, 2.55, 43.0], [-2.68, 5.79, 42.77], [-4.34, 4.51, 41.05], [-0.5, 7.48, 41.05], [-1.56, 4.36, 41.08], [0.04, 5.6, 39.15], [-3.77, 2.65, 39.18], [-2.71, 5.77, 39.14], [-4.33, 4.52, 37.32], [-0.51, 7.48, 37.32], [-1.58, 4.35, 37.32], [0.05, 5.6, 35.5], [-3.77, 2.67, 35.46], [-2.72, 5.76, 35.48], [-4.35, 4.47, 33.49], [-0.48, 7.45, 33.64], [-1.54, 4.43, 33.53], [0.03, 5.77, 31.53], [-3.68, 2.32, 31.55], [-2.72, 5.81, 31.83], [-6.63, 2.74, 42.86], [0.57, 8.31, 43.0], [-0.45, 2.91, 42.77], [-2.1, 1.63, 41.05], [-7.21, 4.6, 41.05], [-8.26, 1.47, 41.08], [-6.66, 2.72, 39.15], [0.7, 8.41, 39.18], [-0.48, 2.89, 39.14], [-2.1, 1.64, 37.32], [-7.21, 4.6, 37.32], [-8.28, 1.47, 37.32], [-6.65, 2.73, 35.49], [0.71, 8.41, 35.47], [-0.46, 2.91, 35.5], [-2.07, 1.68, 33.65], [-7.3, 4.54, 33.51], [-8.22, 1.49, 33.57], [-6.58, 2.66, 31.58], [0.47, 8.45, 31.74], [-0.41, 2.98, 31.92], [-2.17, 8.5, 42.86], [-6.13, 5.43, 43.0], [-7.15, 0.03, 42.77], [-6.57, 7.39, 41.05], [-4.97, 1.72, 41.05], [-3.8, 7.24, 41.08], [-2.19, 8.48, 39.15], [-6.0, 5.53, 39.18], [-7.18, 0.01, 39.14], [-6.56, 7.4, 37.32], [-4.98, 1.72, 37.32], [-3.81, 7.23, 37.32], [-2.2, 8.48, 35.47], [-6.03, 5.5, 35.42], [-7.18, 0.01, 35.49], [-6.6, 7.38, 33.57], [-4.96, 1.76, 33.61], [-3.84, 7.17, 33.64], [-2.2, 8.46, 32.0], [-6.19, 5.45, 31.63], [-4.88, 8.62, 31.93]], "relaxed_positions_A": [[-4.47, 3.12, 7.4], [-2.23, 4.41, 7.79], [-4.47, 6.92, 7.92], [-4.47, 0.69, 8.26], [-2.24, 1.92, 9.11], [-2.23, 4.85, 10.46], [-4.47, 6.15, 11.22], [-2.24, 8.62, 11.49], [-2.24, 2.46, 11.72], [-4.47, 3.74, 12.47], [-4.47, 6.6, 13.93], [-2.23, 7.89, 14.73], [-2.23, 1.71, 14.93], [-4.47, 4.18, 15.14], [-2.23, 5.48, 15.93], [-2.23, 8.33, 17.39], [-2.23, 0.98, 18.19], [-4.47, 3.45, 18.39], [-2.23, 5.92, 18.6], [-4.47, 7.21, 19.39], [-2.23, 1.42, 20.85], [-4.47, 2.71, 21.65], [-2.23, 5.18, 21.85], [-4.47, 7.65, 22.06], [-4.47, 0.3, 22.85], [-4.47, 3.15, 24.31], [-2.22, 4.45, 25.05], [-4.47, 6.94, 25.26], [-4.46, 0.73, 25.53], [-2.24, 2.03, 26.27], [-2.29, 4.92, 27.67], [-4.44, 6.3, 28.4], [-4.44, 0.04, 28.78], [-2.34, 2.51, 28.87], [-4.35, 4.17, 29.83], [-0.0, 3.12, 7.4], [-6.7, 4.41, 7.79], [-0.0, 6.92, 7.92], [-0.0, 0.69, 8.26], [-6.7, 1.92, 9.11], [-6.7, 4.85, 10.46], [-0.0, 6.15, 11.22], [-6.7, 8.62, 11.49], [-6.7, 2.46, 11.72], [0.0, 3.74, 12.47], [0.0, 6.6, 13.93], [-6.7, 7.89, 14.73], [-6.7, 1.71, 14.93], [0.0, 4.18, 15.14], [-6.7, 5.48, 15.93], [-6.7, 8.33, 17.39], [-6.7, 0.98, 18.19], [0.0, 3.45, 18.39], [-6.7, 5.92, 18.6], [0.0, 7.21, 19.39], [-6.7, 1.42, 20.85], [0.0, 2.71, 21.65], [-6.7, 5.18, 21.85], [0.0, 7.65, 22.06], [0.0, 0.3, 22.85], [0.0, 3.15, 24.31], [-6.71, 4.43, 25.08], [0.02, 6.91, 25.36], [-0.0, 0.74, 25.57], [-6.7, 2.02, 26.27], [-6.61, 4.96, 27.71], [0.01, 6.07, 28.7], [-6.64, 8.57, 29.07], [-6.56, 2.55, 28.89], [-0.01, 3.53, 29.27], [0.06, 5.61, 42.92], [-3.91, 2.54, 43.07], [-2.69, 5.79, 42.83], [-4.35, 4.51, 41.11], [-0.51, 7.47, 41.11], [-1.57, 4.35, 41.14], [0.03, 5.59, 39.22], [-3.78, 2.64, 39.24], [-2.72, 5.77, 39.21], [-4.34, 4.52, 37.38], [-0.52, 7.47, 37.38], [-1.59, 4.34, 37.38], [0.06, 5.6, 35.54], [-3.78, 2.66, 35.52], [-2.71, 5.75, 35.52], [-4.37, 4.47, 33.55], [-0.48, 7.44, 33.68], [-1.55, 4.41, 33.57], [0.03, 5.74, 31.59], [-3.75, 2.38, 31.68], [-2.72, 5.82, 31.87], [-6.64, 2.73, 42.92], [0.56, 8.31, 43.07], [-0.46, 2.91, 42.83], [-2.11, 1.62, 41.11], [-7.22, 4.59, 41.11], [-8.27, 1.47, 41.14], [-6.67, 2.71, 39.22], [0.69, 8.4, 39.24], [-0.49, 2.89, 39.21], [-2.11, 1.63, 37.38], [-7.22, 4.59, 37.38], [-8.29, 1.46, 37.38], [-6.65, 2.74, 35.54], [0.71, 8.41, 35.53], [-0.47, 2.9, 35.52], [-2.1, 1.65, 33.7], [-7.29, 4.55, 33.55], [-8.23, 1.48, 33.59], [-6.6, 2.66, 31.64], [0.5, 8.43, 31.78], [-0.46, 2.94, 31.92], [-2.18, 8.49, 42.92], [-6.14, 5.42, 43.07], [-7.16, 0.03, 42.83], [-6.58, 7.39, 41.11], [-4.98, 1.71, 41.11], [-3.81, 7.23, 41.14], [-2.2, 8.47, 39.22], [-6.01, 5.52, 39.24], [-7.19, 0.01, 39.21], [-6.57, 7.4, 37.38], [-4.99, 1.71, 37.38], [-3.82, 7.22, 37.38], [-2.19, 8.48, 35.52], [-6.03, 5.5, 35.47], [-7.19, 0.01, 35.52], [-6.61, 7.37, 33.62], [-5.0, 1.76, 33.67], [-3.83, 7.18, 33.67], [-2.19, 8.47, 32.04], [-6.17, 5.46, 31.66], [-4.86, 8.61, 31.95]], "largest_force_eV_per_A": 0.061}, "run_times": ["structure search with the learned potential PET-MAD and D3 (133 atoms): 210 s on 16 vCPUs (AMD EPYC).", "r²SCAN+rVV10 potentials and edges of a bulk crystal in our DFT code (5 atoms): 4 s on 16 vCPUs (AMD EPYC).", "HSE06 band edges of a bulk crystal in our DFT code (5 atoms): 6 s on 16 vCPUs (AMD EPYC).", "r²SCAN+rVV10 relaxation of a slab in our DFT code, 3 runs (63 to 133 atoms): 85 to 221 s each on 16 vCPUs (Intel Xeon).", "r²SCAN+rVV10 single point of a slab in our DFT code, 3 runs (63 to 133 atoms): 87 to 626 s each on 16 vCPUs (Intel Xeon)."]}